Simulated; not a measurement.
{"material": "amorphous Si₁₈As₁₂Te₇₀", "family": "chalcogenide glasses", "design": {"Ge": 0, "As": 12, "Sb": 0, "Si": 18, "Ga": 0, "chalcogens": {"Te": 100}}, "nominal_atomic_percent": {"Si": 18, "As": 12, "Te": 70.0}, "method": "One small cell of this glass, which a learned potential quenched from the melt. r²SCAN-D3 in the DFT code relaxed the atoms without spin, in a cell whose volume the potential had set, and HSE06 was run on the result. A gap lies between a cell's highest filled and lowest empty levels at Γ. The gap without tail states leaves about four orbitals per hundred atoms out of each band. The formation energy is from the elements' crystals, with no correction. The quench is many orders of magnitude faster than any real melt's, and the glass has no hydrogen or pores, so a deposited film may be denser or lighter. This composition may crystallise or unmix when it is really melted. In tests r²SCAN-D3 lowered the potential's resting cells by 20 to 75 meV/atom, so the potential's structures are approximate.", "check_against_measurements": "None of these values has been checked against measurements.", "atoms_in_the_cell": {"As": 10, "Si": 15, "Te": 58}, "shows_crystalline_order": false, "formation_energy_ev_per_atom": 0.052, "r2scan_gap_ev": 0.297, "r2scan_gap_without_tail_states_ev": 1.084, "hse06_gap_ev": 0.503, "hse06_gap_without_tail_states_ev": 1.449, "relaxation": {"converged": true, "steps": 27, "energy_change_ev": -2.437, "largest_force_left_ev_per_angstrom": 0.032}, "structure_from_the_learned_potential": {"cubic_cell_side_angstrom": 14.303, "positions_angstrom": {"As": [[6.39, 5.419, 12.864], [13.859, 1.497, 2.874], [9.019, 1.336, 11.424], [6.614, 1.8, 11.066], [1.752, 10.599, 6.132], [8.897, 13.554, 12.899], [2.634, 5.558, 13.825], [13.567, 4.248, 5.961], [11.217, 9.532, 12.501], [0.947, 2.511, 0.977]], "Si": [[5.384, 9.0, 3.331], [11.522, 13.646, 9.522], [12.501, 11.056, 11.18], [7.575, 6.208, 8.328], [4.072, 1.989, 13.683], [13.753, 12.14, 3.288], [10.432, 5.583, 5.838], [10.629, 8.859, 1.708], [5.515, 10.83, 6.553], [12.339, 9.764, 0.341], [7.123, 8.613, 0.195], [0.404, 8.478, 12.3], [6.358, 1.841, 13.43], [11.427, 6.604, 3.952], [6.918, 4.183, 10.859]], "Te": [[13.409, 8.347, 6.841], [3.141, 14.056, 12.988], [7.937, 5.881, 5.832], [8.123, 11.531, 11.418], [12.447, 12.196, 1.057], [4.412, 10.798, 1.831], [7.756, 3.721, 0.065], [13.806, 5.788, 3.817], [3.348, 5.547, 3.389], [10.399, 6.326, 1.647], [4.527, 3.854, 5.254], [6.693, 2.849, 3.754], [2.462, 7.185, 11.74], [0.58, 0.764, 13.314], [5.425, 5.08, 9.034], [6.758, 13.885, 0.127], [6.629, 12.679, 7.89], [12.269, 2.871, 10.465], [3.762, 11.997, 5.148], [8.684, 10.382, 1.111], [12.525, 7.431, 11.571], [4.843, 9.019, 8.181], [1.297, 13.797, 2.937], [8.324, 13.873, 5.442], [3.76, 1.207, 7.853], [13.358, 0.882, 8.73], [6.031, 0.189, 4.047], [0.656, 9.997, 3.778], [11.813, 1.528, 0.386], [12.003, 13.397, 12.014], [11.411, 6.695, 7.911], [0.151, 4.815, 14.25], [2.365, 5.572, 7.126], [0.824, 2.325, 5.066], [3.611, 7.934, 4.827], [8.235, 7.294, 12.678], [7.511, 8.676, 8.894], [11.564, 11.214, 8.84], [7.168, 9.98, 4.848], [10.057, 13.452, 3.265], [2.65, 13.294, 9.0], [1.805, 3.251, 8.637], [0.703, 10.73, 11.162], [14.121, 4.827, 10.202], [9.149, 4.848, 9.799], [0.344, 8.786, 0.513], [11.157, 3.19, 5.646], [11.146, 9.108, 4.171], [12.331, 12.879, 5.221], [6.363, 7.06, 2.032], [5.636, 12.435, 10.529], [3.326, 3.72, 12.048], [0.51, 12.812, 7.044], [9.643, 1.72, 1.999], [5.054, 9.794, 13.645], [3.503, 2.482, 1.752], [1.212, 7.708, 8.555], [9.335, 0.433, 8.977]]}}, "structure_relaxed_by_dft": {"cubic_cell_side_angstrom": 14.303, "positions_angstrom": {"As": [[6.343, 5.505, 13.069], [13.63, 1.066, 2.98], [9.063, 1.314, 11.695], [6.685, 1.897, 11.361], [1.729, 10.754, 6.113], [8.908, 13.51, 13.112], [2.425, 5.268, 13.695], [13.666, 4.324, 5.789], [11.35, 9.489, 12.414], [0.223, 2.21, 0.631]], "Si": [[5.321, 8.962, 3.471], [11.364, 13.587, 9.503], [12.547, 10.971, 10.986], [7.591, 6.054, 8.448], [3.975, 1.974, 13.704], [13.883, 12.085, 3.135], [10.307, 5.674, 5.848], [10.643, 8.892, 1.636], [5.627, 10.614, 6.669], [12.375, 9.763, 0.284], [7.076, 8.798, 0.285], [0.475, 8.39, 12.258], [6.298, 1.924, 13.694], [11.185, 6.598, 3.826], [7.015, 4.253, 11.121]], "Te": [[13.429, 8.239, 6.571], [3.282, 13.901, 13.278], [7.81, 5.407, 6.011], [8.14, 11.537, 11.575], [12.244, 12.144, 1.163], [4.454, 10.937, 2.121], [7.473, 3.851, 0.522], [13.436, 5.514, 3.432], [3.35, 5.363, 3.135], [10.238, 6.401, 1.478], [4.365, 3.533, 4.919], [6.641, 2.458, 3.58], [2.521, 7.075, 11.718], [0.687, 0.488, 12.954], [5.423, 5.089, 9.339], [6.719, 13.932, 0.261], [7.101, 12.332, 7.83], [12.624, 2.555, 10.728], [3.936, 11.929, 5.29], [8.778, 10.518, 1.035], [12.558, 7.266, 11.743], [4.889, 8.863, 8.365], [1.445, 13.71, 2.705], [9.178, 14.18, 5.352], [4.118, 1.462, 8.223], [13.26, 0.761, 8.646], [6.456, 0.513, 5.647], [0.716, 9.934, 3.83], [11.563, 2.285, 0.026], [11.936, 13.234, 11.939], [11.078, 7.242, 7.702], [14.16, 4.591, 13.843], [2.563, 5.455, 7.015], [0.634, 2.182, 4.892], [3.459, 7.706, 4.703], [8.129, 7.386, 12.775], [7.594, 8.566, 8.852], [11.505, 11.2, 8.691], [7.206, 9.656, 4.995], [9.422, 0.715, 2.742], [2.794, 13.495, 8.842], [1.699, 3.084, 8.334], [0.719, 10.468, 10.816], [13.835, 4.72, 9.622], [9.228, 4.877, 10.012], [0.471, 8.956, 0.422], [11.213, 3.34, 6.103], [11.058, 9.108, 4.12], [12.472, 12.869, 5.055], [6.428, 7.193, 2.103], [5.891, 12.442, 10.309], [3.231, 3.537, 11.886], [0.629, 13.141, 6.686], [11.195, 2.967, 2.715], [4.944, 9.901, 13.865], [2.882, 2.596, 1.55], [1.082, 7.418, 8.357], [9.218, 0.54, 9.184]]}}, "run_times": ["a learned potential's quench at 0.5 K/ps in LAMMPS, 4 melts to a run, 4 runs (400 atoms): 5,148 to 7,121 s each on 4 vCPUs (AMD EPYC, Intel Xeon).", "a learned potential's quench of 6 small cells in LAMMPS (80 atoms): 236 s on 4 vCPUs (AMD EPYC).", "r²SCAN-D3 relaxation, 6 runs (80 to 83 atoms): 108 to 656 s each on 16 vCPUs (AMD EPYC, Intel Xeon).", "r²SCAN-D3 single point, 6 runs (80 to 83 atoms): 10 to 15 s each on 16 vCPUs (AMD EPYC).", "HSE06 single point, 6 runs (80 to 83 atoms): 31 to 71 s each on 16 vCPUs (AMD EPYC, Intel Xeon)."]}